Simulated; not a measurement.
{"material": "P4/nmm ZrSiS(001) on I4mm BaSrTi₂O₆(110) [perovskite (100)]", "family": "metals on semiconductors and insulators", "design": {"substrate": "BaSrTi2O6", "film": "ZrSiS", "fit": 1}, "method": "One abrupt interface between two stoichiometric slabs in vacuum, at 0 K, with the film strained to the substrate. Indices are on the axes of each space group's standard setting. Each crystal was relaxed beforehand in r²SCAN+rVV10 in VASP. The learned potential PET-MAD ranked its faces and endings, and with D3 chose the arrangement, and but for magnetic metals and some other magnets set the film's thinning and inner displacements and each slab's far face, which DFT holds as they are. r²SCAN+rVV10 in our DFT code (PAW, 480 eV, dipole correction) relaxed up to 6 Å on each side of the interface, and the same atoms of each slab alone, for up to three pairs of endings. The values are those of the pair with the highest work of separation less the cost of its two cuts, which is the potential's less what the bare slabs gain in DFT. Band edges are those of the unstrained bulk crystals in HSE06, plus any spin–orbit shift from r²SCAN in VASP, lined up by the atoms' potentials in each slab's middle, and followed to the interface along any field there.", "check_against_measurements": {"summary": "The barriers were compared with published measurements on 249 pairs, whatever face was measured and with a pair's two barriers related by its measured gap, and were 0.45 eV off for electrons and 0.53 for holes (root mean square), with the largest misses on wide gaps. Their differences between two substrates under one metal beat predicting none, though for electrons only narrowly without the gaps of over 5 eV, but those between two metals on one substrate didn't: they were 0.44 eV off against 0.38, though 70% of those measured at 0.2 eV or more had the right sign. The works were compared with those of 62 pairs, mostly from liquid drops on ceramics or glass and then raised by 28% (the median by which the solid metals' calculated surface energies exceed their liquids' measured surface tensions), and were 0.76 J/m² too high on average, most of all on nitrides, SiC and diamond, and their differences were worse than predicting none (1.04 against 0.54 J/m²). The dipole is unchecked. Where two metals' barriers were calculated to differ by 0.65 eV or more, the measured difference was typically a third of that, so a ranking of metals is the calculation's, and may not hold in real contacts. The 25 electron barriers that were calculated at 0.6 eV or less, with 1.5 eV or more for holes, were 0.5 eV too low on average. About a fifth of the library was added after this comparison: most of its magnets, ordered alloys and semimetals, every crystal of over 24 atoms, and those with Pr, Nd or a noble gas. Eleven electron barriers with those metals, seven of them Cr's, were then 0.77 eV off, or 0.43 without Cr on BN, which was 2.2 eV too low. Three more were stopped unfinished.", "properties": {"electron barrier": {"bar": "missed, with an error in a change of substrate of 0.63 eV, against a bar of 0.40 and 1.31 for predicting no change", "least_change_taken_as_resolved": "0.65 eV"}, "hole barrier": {"bar": "missed, with an error in a change of substrate of 0.80 eV, against a bar of 0.40 and 1.71 for predicting no change", "least_change_taken_as_resolved": "0.8 eV"}}, "failed": {"a barrier's change between two metals on one substrate": "an error of 0.44 eV, against a bar of 0.40 and 0.38 for predicting no change", "work of separation": "an error in a change of 1.04 J/m², against a bar of 0.45 and 0.54 for predicting no change"}}, "known_limit": "Against measurements of liquid metals on crystals with a gap, this method's works of separation did worse than predicting no change. They are those of ideal, clean faces, and can be many times the measured ones, above all on diamond, SiC and nitrides. Our DFT code often warns that a k-mesh, which is shifted off Γ, lacks the crystal's symmetry. For 107 bulk crystals with that warning, the HSE06 gaps were within 0.1 eV of VASP's. Its effect on the slabs is untested.", "warnings": ["BaSrTi₂O₆ is a small ordered cell, which stands for a crystal whose mixed atoms are usually disordered. Its gap and band edges may differ from a random one's by a few tenths of an eV.", "Nothing tests how far the two crystals would react in time, or whether this interface could be grown. Other faces, endings or oxygen contents can give very different values."], "caution": "Some of these results are doubtful; see the notes after them.", "substrate": {"formula": "BaSrTi2O6", "space_group": "I4mm", "lattice_lengths_A": [5.577, 5.577, 7.928], "face": "(110)", "cells_in_the_ending": 1, "outer_planes_before_relaxing": "Ti₂O₄, BaSrO₂ at 2.0 Å", "on_the_relaxed_bare_face": "each element's outermost atom lies at a depth of 0.0 Å for O, 0.1 Å for Ti, 1.8 Å for Sr and 1.9 Å for Ba", "hse06_gap_eV": 3.31, "r2scan_rvv10_gap_without_spin_orbit_coupling_eV": 2.23, "spin_orbit_coupling_included": true, "bare_ionisation_energy_eV": 7.3, "bare_electron_affinity_eV": 3.99}, "film": {"formula": "ZrSiS", "space_group": "P4/nmm", "lattice_lengths_A": [3.544, 3.544, 8.116], "face": "(001)", "cells_in_the_ending": 1, "outer_planes_before_relaxing": "S, Zr at 0.9 Å", "on_the_relaxed_bare_face": "each element's outermost atom lies at a depth of 0.0 Å for S, 1.0 Å for Zr and 3.1 Å for Si", "note": "The lattice lengths are the unstrained crystal's, and the bare levels the strained film's.", "bare_work_function_eV": 4.85}, "fit": "5 cells of ZrSiS(001) on 2 of BaSrTi₂O₆(110), with [2-10] along [1-10], in 62.5 Å² and 160 atoms; the film is strained by +0.1% and −0.5% in the plane and +0.4% along its normal", "values": {"electron_barrier_eV": 1.01, "hole_barrier_eV": 2.29, "work_of_separation_J_per_m2": 0.44, "shortest_distance_across_A": 2.97, "interface_dipole_eV": -0.15}, "standard_errors": {"electron_barrier_eV": 0.8, "hole_barrier_eV": 0.8, "interface_dipole_eV": 0.76, "shortest_distance_across_A": 0.16}, "definitions": {"electron_barrier_eV": "The substrate's conduction edge less the Fermi level.", "hole_barrier_eV": "The Fermi level less the substrate's valence edge.", "work_of_separation_J_per_m2": "The energy to part the interface into two relaxed slabs, with the film still strained.", "shortest_distance_across_A": "The shortest distance between an atom of the substrate and one of the film.", "interface_dipole_eV": "How far joining raises the film's levels against the substrate's, from where a common vacuum level puts them.", "standard_errors": "Rough allowances for tied endings, a field in a slab, charge in r²SCAN's bands or a semimetal's gap on the k-mesh. They aren't statistical, and leave out the method's own error."}, "search": ["the learned potential PET-MAD, with D3's dispersion, relaxed 32 placings of 2 pairs of endings, and has a work of separation of 0.51 J/m² for this one", "BaSrTi₂O₆ ends, before relaxing and in one cell of its face, in Ti₂O₄, BaSrO₂ at 2.0 Å", "ZrSiS ends, before relaxing and in one cell of its face, in S, Zr at 0.9 Å", "BaSrTi₂O₆'s indices are on its ordered cell's axes, and its (110) is the (100) face of its parent perovskite"], "other_endings": ["in the same DFT with BaSrTi₂O₆ ending in BaSrO₂, Ti₂O₄ at 2.0 Å, which ranks 0.01 J/m² behind: electron barrier 2.61 eV, hole barrier 0.70 eV, dipole +1.37 eV and work of separation 0.43 J/m², with a bare ionisation energy of 4.18 eV for BaSrTi₂O₆ and S–Sr nearest across (its joined cell's furthest atom, of Sr, moved 0.26 Å; less sure, for charge in r²SCAN's own bands and states deep in a bare slab's gap)", "another pair of endings ties with the first, in this ranking or in the potential's alone, so its values could have come first"], "bonding": "shortest distance across 2.97 Å (S–Ti, the film's atom first); contacts within 1.17 times their covalent radii and 0.7 Å of both atoms' shortest: S–Ti 4.8 per nm² at 2.97–3.10 Å", "structure": {"cell_A": [[5.563, 5.591, 0.0], [-5.62, 5.591, 0.0], [0.0, 0.0, 48.0]], "symbols": "Ba Sr O O O Ti Ti O O O Ba Sr O O O Ti Ti O O O Ba Sr O O O Ti Ti O O O Ba Sr O O O Ti Ti O O O Ba Sr O O O Ti Ti O O O Ba Sr O O O Ti Ti O O O Ba Sr O O O Ti Ti O O O Ba Sr O O O Ti Ti O O O Ba Sr O O O Ti Ti O O O Ba Sr O O O Ti Ti O O O S Zr Si Si Zr S S Zr Si Si Zr S S Zr Si Si Zr S S Zr Si Si Zr S S Zr Si Si Zr S S Zr Si Si Zr S S Zr Si Si Zr S S Zr Si Si Zr S S Zr Si Si Zr S S Zr Si Si Zr S", "substrate_atoms": 100, "positions_from_the_learned_potential_A": [[2.77, 2.82, 6.62], [-0.03, 5.6, 6.9], [-2.9, 5.63, 6.63], [-0.08, 8.46, 6.63], [1.34, 4.23, 8.57], [2.76, 5.6, 8.52], [-0.01, 2.8, 8.52], [4.12, 4.24, 8.55], [1.35, 1.45, 8.55], [-1.47, 7.03, 8.53], [-0.05, 5.61, 10.58], [2.78, 2.81, 10.58], [-0.11, 8.43, 10.55], [-2.87, 5.65, 10.55], [-1.49, 7.04, 12.5], [-0.01, 2.79, 12.51], [2.77, 5.59, 12.51], [1.33, 1.46, 12.51], [4.11, 4.25, 12.51], [1.32, 4.25, 12.51], [2.76, 2.82, 14.48], [-0.04, 5.6, 14.48], [-2.88, 5.64, 14.48], [-0.09, 8.44, 14.48], [1.32, 4.25, 16.45], [2.77, 5.59, 16.45], [-0.01, 2.79, 16.45], [4.11, 4.25, 16.45], [1.33, 1.46, 16.45], [-1.49, 7.04, 16.46], [-0.05, 5.62, 18.42], [2.77, 2.8, 18.42], [-0.1, 8.44, 18.42], [-2.87, 5.65, 18.42], [-1.5, 7.03, 20.4], [-0.04, 2.73, 20.38], [2.74, 5.54, 20.38], [1.33, 1.48, 20.35], [4.09, 4.26, 20.36], [1.34, 4.28, 20.42], [2.75, 2.82, 22.39], [-0.04, 5.59, 22.44], [-2.98, 5.63, 22.33], [-0.12, 8.54, 22.36], [1.33, 4.37, 24.24], [2.73, 5.56, 24.27], [0.02, 2.72, 24.24], [4.07, 4.34, 24.44], [1.36, 1.49, 24.33], [-1.47, 7.04, 24.19], [-2.82, 2.82, 6.62], [0.0, 0.01, 6.9], [2.69, 5.63, 6.63], [-0.05, 2.87, 6.63], [1.31, 9.82, 8.57], [-2.83, 5.6, 8.52], [-0.04, 8.4, 8.52], [-1.47, 4.24, 8.55], [1.32, 7.04, 8.55], [4.12, 7.03, 8.53], [-0.02, 0.02, 10.58], [-2.81, 2.81, 10.58], [-0.08, 2.84, 10.55], [2.72, 5.65, 10.55], [-1.46, 1.45, 12.5], [-0.04, 8.39, 12.51], [-2.82, 5.59, 12.51], [1.3, 7.05, 12.51], [-1.48, 4.25, 12.51], [1.29, 9.84, 12.51], [-2.83, 2.82, 14.48], [5.56, 5.6, 14.48], [2.71, 5.64, 14.48], [-0.06, 2.85, 14.48], [1.29, 9.84, 16.45], [-2.82, 5.59, 16.45], [-0.04, 8.39, 16.45], [-1.48, 4.25, 16.45], [1.3, 7.05, 16.45], [-1.46, 1.45, 16.46], [5.54, 5.62, 18.42], [2.75, 8.39, 18.42], [-0.07, 2.84, 18.42], [2.72, 5.65, 18.42], [-1.45, 1.48, 20.36], [0.0, 8.42, 20.38], [-2.78, 5.61, 20.38], [1.29, 7.06, 20.42], [-1.49, 4.26, 20.41], [1.29, 9.82, 20.36], [2.73, 8.4, 22.41], [5.54, 5.58, 22.51], [2.82, 5.68, 22.38], [-0.03, 2.79, 22.35], [-4.25, 4.29, 24.36], [-2.85, 5.47, 24.2], [-0.13, 8.28, 24.24], [-1.43, 4.33, 24.15], [1.23, 7.1, 24.24], [-1.38, 1.57, 24.42], [1.21, 8.89, 41.38], [-2.12, 4.42, 40.43], [-3.81, 4.98, 38.26], [-2.67, 2.74, 38.26], [1.21, 8.89, 36.1], [-2.12, 4.42, 35.21], [1.21, 8.89, 33.22], [-2.12, 4.42, 32.33], [-3.8, 4.99, 30.17], [-2.67, 2.74, 30.16], [1.22, 8.92, 28.01], [-2.15, 4.48, 27.06], [-0.99, 2.18, 41.38], [1.24, 3.3, 40.43], [-0.44, 3.86, 38.26], [0.69, 1.63, 38.26], [-0.99, 2.18, 36.1], [1.24, 3.3, 35.21], [-0.99, 2.18, 33.22], [1.24, 3.3, 32.33], [-0.45, 3.86, 30.16], [0.68, 1.63, 30.17], [-1.01, 2.16, 28.0], [1.17, 3.27, 27.05], [0.11, 5.54, 41.38], [2.34, 6.66, 40.43], [0.66, 7.21, 38.26], [1.79, 4.98, 38.26], [0.11, 5.54, 36.1], [2.34, 6.66, 35.21], [0.11, 5.54, 33.22], [2.34, 6.66, 32.33], [0.66, 7.21, 30.15], [1.78, 4.97, 30.15], [0.1, 5.53, 28.0], [2.35, 6.58, 27.02], [3.47, 4.42, 41.38], [-5.48, 5.54, 40.43], [4.02, 6.1, 38.26], [-0.47, 9.45, 38.26], [3.47, 4.42, 36.1], [-5.48, 5.54, 35.21], [3.47, 4.42, 33.22], [-5.48, 5.54, 32.33], [4.02, 6.09, 30.16], [-0.47, 9.45, 30.16], [3.49, 4.41, 27.99], [-5.48, 5.55, 27.09], [-3.25, 6.66, 41.38], [-1.02, 7.78, 40.43], [-2.7, 8.33, 38.26], [-1.57, 6.1, 38.26], [-3.25, 6.66, 36.1], [-1.02, 7.77, 35.21], [-3.25, 6.65, 33.22], [-1.02, 7.77, 32.33], [-2.7, 8.34, 30.16], [-1.57, 6.1, 30.16], [-3.27, 6.67, 28.02], [-0.95, 7.81, 27.04]], "relaxed_positions_A": [[2.77, 2.82, 6.62], [-0.03, 5.6, 6.9], [-2.9, 5.63, 6.63], [-0.08, 8.46, 6.63], [1.34, 4.23, 8.57], [2.76, 5.6, 8.52], [-0.01, 2.8, 8.52], [4.12, 4.24, 8.55], [1.35, 1.45, 8.55], [-1.47, 7.03, 8.53], [-0.05, 5.61, 10.58], [2.78, 2.81, 10.58], [-0.11, 8.43, 10.55], [-2.87, 5.65, 10.55], [-1.49, 7.04, 12.5], [-0.01, 2.79, 12.51], [2.77, 5.59, 12.51], [1.33, 1.46, 12.51], [4.11, 4.25, 12.51], [1.32, 4.25, 12.51], [2.76, 2.82, 14.48], [-0.04, 5.6, 14.48], [-2.88, 5.64, 14.48], [-0.09, 8.44, 14.48], [1.32, 4.25, 16.45], [2.77, 5.59, 16.45], [-0.01, 2.79, 16.45], [4.11, 4.25, 16.45], [1.33, 1.46, 16.45], [-1.49, 7.04, 16.46], [-0.05, 5.62, 18.42], [2.77, 2.8, 18.42], [-0.1, 8.44, 18.42], [-2.87, 5.65, 18.42], [-1.5, 7.03, 20.4], [-0.03, 2.74, 20.37], [2.76, 5.55, 20.38], [1.34, 1.48, 20.35], [4.09, 4.25, 20.36], [1.34, 4.27, 20.42], [2.75, 2.82, 22.4], [-0.04, 5.59, 22.44], [-2.97, 5.63, 22.34], [-0.12, 8.54, 22.37], [1.34, 4.36, 24.24], [2.73, 5.56, 24.26], [0.01, 2.73, 24.23], [4.08, 4.33, 24.44], [1.35, 1.48, 24.34], [-1.47, 7.04, 24.2], [-2.82, 2.82, 6.62], [0.0, 0.01, 6.9], [2.69, 5.63, 6.63], [-0.05, 2.87, 6.63], [1.31, 9.82, 8.57], [-2.83, 5.6, 8.52], [-0.04, 8.4, 8.52], [-1.47, 4.24, 8.55], [1.32, 7.04, 8.55], [4.12, 7.03, 8.53], [-0.02, 0.02, 10.58], [-2.81, 2.81, 10.58], [-0.08, 2.84, 10.55], [2.72, 5.65, 10.55], [-1.46, 1.45, 12.5], [-0.04, 8.39, 12.51], [-2.82, 5.59, 12.51], [1.3, 7.05, 12.51], [-1.48, 4.25, 12.51], [1.29, 9.84, 12.51], [-2.83, 2.82, 14.48], [5.56, 5.6, 14.48], [2.71, 5.64, 14.48], [-0.06, 2.85, 14.48], [1.29, 9.84, 16.45], [-2.82, 5.59, 16.45], [-0.04, 8.39, 16.45], [-1.48, 4.25, 16.45], [1.3, 7.05, 16.45], [-1.46, 1.45, 16.46], [5.54, 5.62, 18.42], [2.75, 8.39, 18.42], [-0.07, 2.84, 18.42], [2.72, 5.65, 18.42], [-1.45, 1.47, 20.36], [-0.01, 8.41, 20.38], [-2.79, 5.6, 20.37], [1.29, 7.06, 20.42], [-1.48, 4.26, 20.4], [1.29, 9.82, 20.36], [2.73, 8.39, 22.41], [5.54, 5.58, 22.53], [2.82, 5.67, 22.39], [-0.04, 2.79, 22.36], [-4.25, 4.28, 24.37], [-2.84, 5.49, 24.2], [-0.11, 8.3, 24.23], [-1.43, 4.32, 24.16], [1.24, 7.09, 24.24], [-1.39, 1.56, 24.43], [1.2, 8.9, 41.43], [-2.13, 4.42, 40.47], [-3.82, 4.98, 38.31], [-2.68, 2.74, 38.31], [1.2, 8.89, 36.15], [-2.13, 4.42, 35.26], [1.2, 8.89, 33.26], [-2.13, 4.42, 32.37], [-3.81, 4.98, 30.2], [-2.68, 2.74, 30.19], [1.2, 8.91, 28.03], [-2.17, 4.48, 27.06], [-1.01, 2.19, 41.43], [1.23, 3.3, 40.47], [-0.46, 3.86, 38.31], [0.68, 1.63, 38.31], [-1.0, 2.18, 36.15], [1.23, 3.3, 35.26], [-1.0, 2.18, 33.26], [1.23, 3.3, 32.37], [-0.46, 3.86, 30.19], [0.67, 1.63, 30.2], [-1.01, 2.16, 28.02], [1.16, 3.27, 27.06], [0.1, 5.54, 41.43], [2.33, 6.66, 40.47], [0.64, 7.22, 38.31], [1.78, 4.98, 38.31], [0.1, 5.54, 36.15], [2.33, 6.66, 35.26], [0.1, 5.54, 33.26], [2.33, 6.66, 32.37], [0.65, 7.21, 30.19], [1.78, 4.97, 30.18], [0.1, 5.53, 28.02], [2.35, 6.58, 27.03], [3.46, 4.42, 41.43], [-5.5, 5.54, 40.47], [4.01, 6.1, 38.31], [-0.48, 9.45, 38.31], [3.46, 4.42, 36.15], [-5.49, 5.54, 35.26], [3.46, 4.42, 33.26], [-5.49, 5.54, 32.37], [4.0, 6.09, 30.19], [-0.48, 9.45, 30.19], [3.48, 4.41, 28.01], [-5.49, 5.55, 27.1], [-3.26, 6.66, 41.43], [-1.03, 7.78, 40.47], [-2.72, 8.33, 38.31], [-1.58, 6.1, 38.31], [-3.26, 6.66, 36.15], [-1.03, 7.78, 35.26], [-3.26, 6.66, 33.26], [-1.03, 7.77, 32.37], [-2.71, 8.34, 30.19], [-1.58, 6.1, 30.19], [-3.28, 6.66, 28.04], [-0.96, 7.81, 27.05]], "largest_force_eV_per_A": 0.013}, "notes_on_the_results": {"warnings": ["ZrSiS has few states at its Fermi level, which its faces, strain or doping can therefore move, and it's calculated without spin–orbit coupling."]}, "run_times": ["structure search with the learned potential PET-MAD and D3 (160 atoms): 226 s on 16 vCPUs (Intel Xeon).", "r²SCAN+rVV10 potentials and edges of a bulk crystal in our DFT code (10 atoms): 10 s on 16 vCPUs (AMD EPYC).", "HSE06 band edges of a bulk crystal in our DFT code (10 atoms): 11 s on 16 vCPUs (AMD EPYC).", "r²SCAN+rVV10 relaxation of a slab in our DFT code, 5 runs (60 to 160 atoms): 46 to 452 s each on 16 vCPUs (AMD EPYC, Intel Xeon).", "r²SCAN+rVV10 single point of a slab in our DFT code, 2 runs (160 atoms): 488 to 728 s each on 60 vCPUs (Intel Xeon).", "r²SCAN+rVV10 single point of a slab in our DFT code, 3 runs (60 to 100 atoms): 110 to 295 s each on 16 vCPUs (AMD EPYC, Intel Xeon)."]}